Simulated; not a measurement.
{"material": "P-62m TaN(11-20) on P4₂/mnm TiO₂(100)", "family": "metals on semiconductors and insulators", "design": {"substrate": "TiO2", "film": "TaN", "fit": 1}, "method": "One abrupt interface between two stoichiometric slabs in vacuum, at 0 K, with the film strained to the substrate. Indices are on the axes of each space group's standard setting. Each crystal was relaxed beforehand in r²SCAN+rVV10 in VASP. The learned potential PET-MAD ranked its faces and endings, and with D3 chose the arrangement, and but for magnetic metals and some other magnets set the film's thinning and inner displacements and each slab's far face, which DFT holds as they are. r²SCAN+rVV10 in our DFT code (PAW, 480 eV, dipole correction) relaxed up to 6 Å on each side of the interface, and the same atoms of each slab alone, for up to three pairs of endings. The values are those of the pair with the highest work of separation less the cost of its two cuts, which is the potential's less what the bare slabs gain in DFT. That pair's bare film is then compared, by its shape, with a table, made once beforehand, of the substrates that this library's calculations relaxed for the same cut of its face. Here the most like of them lies clearly above the lowest in a cell that tiles this one, of those with no more paired anions. So the film is also started from that lowest slab, strained to fit, and relaxed and run in the same way as the search's. It ends 0.23 J/m² lower, so the work of separation, the film's bare levels and the dipole are that film's. Band edges are those of the unstrained bulk crystals in HSE06, plus any spin–orbit shift, lined up by the atoms' potentials in each slab's middle, and followed to the interface along any field there.", "check_against_measurements": {"summary": "The barriers were compared with published measurements on 249 pairs, whatever face was measured and with a pair's two barriers related by its measured gap, and were 0.45 eV off for electrons and 0.53 for holes (root mean square), with the largest misses on wide gaps. Their differences between two substrates under one metal beat predicting none, though for electrons only narrowly without the gaps of over 5 eV, but those between two metals on one substrate didn't: they were 0.44 eV off against 0.38, though 70% of those measured at 0.2 eV or more had the right sign. The works were compared with those of 62 pairs, mostly from liquid drops on ceramics or glass and then raised by 28% (the median by which the solid metals' calculated surface energies exceed their liquids' measured surface tensions), and were 0.76 J/m² too high on average, most of all on nitrides, SiC and diamond, and their differences were worse than predicting none (1.04 against 0.54 J/m²). The dipole is unchecked. Where two metals' barriers were calculated to differ by 0.65 eV or more, the measured difference was typically a third of that, so a ranking of metals is the calculation's, and may not hold in real contacts. The 25 electron barriers that were calculated at 0.6 eV or less, with 1.5 eV or more for holes, were 0.5 eV too low on average. About a fifth of the library was added after this comparison: most of its magnets, ordered alloys and semimetals, every crystal of over 24 atoms, and those with Pr, Nd or a noble gas. Eleven electron barriers with those metals, seven of them Cr's, were then 0.77 eV off, or 0.43 without Cr on BN, which was 2.2 eV too low. Three more were stopped unfinished.", "properties": {"electron barrier": {"bar": "missed, with an error in a change of substrate of 0.63 eV, against a bar of 0.40 and 1.31 for predicting no change", "least_change_taken_as_resolved": "0.65 eV"}, "hole barrier": {"bar": "missed, with an error in a change of substrate of 0.80 eV, against a bar of 0.40 and 1.71 for predicting no change", "least_change_taken_as_resolved": "0.8 eV"}}, "failed": {"a barrier's change between two metals on one substrate": "an error of 0.44 eV, against a bar of 0.40 and 0.38 for predicting no change", "work of separation": "an error in a change of 1.04 J/m², against a bar of 0.45 and 0.54 for predicting no change"}}, "known_limit": "Against measurements of liquid metals on crystals with a gap, this method's works of separation did worse than predicting no change. They are those of ideal, clean faces, and can be many times the measured ones, above all on diamond, SiC and nitrides.", "warnings": ["Nothing tests how far the two crystals would react in time, or whether this interface could be grown. Other faces, endings or oxygen contents can give very different values."], "caution": "Some of these results are doubtful; see the notes after them.", "substrate": {"formula": "TiO2", "space_group": "P4_2/mnm", "lattice_lengths_A": [4.587, 4.587, 2.957], "face": "(100)", "cells_in_the_ending": 1, "outer_planes_before_relaxing": "O, Ti at 0.9 Å, O at 1.8 Å, O at 2.3 Å", "on_the_relaxed_bare_face": "each element's outermost atom lies at a depth of 0.0 Å for O and 1.0 Å for Ti", "hse06_gap_eV": 3.37, "r2scan_rvv10_gap_without_spin_orbit_coupling_eV": 2.21, "spin_orbit_coupling_included": false, "bare_ionisation_energy_eV": 8.38, "bare_electron_affinity_eV": 5.0}, "film": {"formula": "TaN", "space_group": "P-62m", "lattice_lengths_A": [5.193, 5.193, 2.905], "face": "(11-20)", "cells_in_the_ending": 1, "outer_planes_before_relaxing": "N₂, N at 0.5 Å, Ta₃ at 1.0 Å, N₂ at 2.6 Å", "on_the_relaxed_bare_face": "each element's outermost atom lies at a depth of 0.0 Å for N and 0.6 Å for Ta", "note": "The lattice lengths are the unstrained crystal's, and the bare levels the strained film's.", "bare_work_function_eV": 5.11}, "fit": "1 cell of TaN(11-20) on 2 of TiO₂(100), with [0001] along [001], in 27.1 Å² and 78 atoms; the film is strained by +2.0% and +1.8% in the plane and −1.2% along its normal", "values": {"electron_barrier_eV": 0.55, "hole_barrier_eV": 2.83, "work_of_separation_J_per_m2": null, "shortest_distance_across_A": 1.99, "interface_dipole_eV": -0.44}, "standard_errors": {"electron_barrier_eV": 0.2, "hole_barrier_eV": 0.2, "interface_dipole_eV": 0.2}, "definitions": {"electron_barrier_eV": "The substrate's conduction edge less the Fermi level.", "hole_barrier_eV": "The Fermi level less the substrate's valence edge.", "work_of_separation_J_per_m2": "The energy to part the interface into two relaxed slabs, with the film still strained.", "shortest_distance_across_A": "The shortest distance between an atom of the substrate and one of the film.", "interface_dipole_eV": "How far joining raises the film's levels against the substrate's, from where a common vacuum level puts them.", "standard_errors": "Rough allowances for tied endings, a field in a slab, charge in r²SCAN's bands or a semimetal's gap on the k-mesh. They aren't statistical, and leave out the method's own error."}, "search": ["TiO₂ ends, before relaxing and in one cell of its face, in O, Ti at 0.9 Å, O at 1.8 Å, O at 2.3 Å", "TaN ends, before relaxing and in one cell of its face, in N₂, N at 0.5 Å, Ta₃ at 1.0 Å, N₂ at 2.6 Å"], "other_endings": [], "bonding": "shortest distance across 1.99 Å (N–Ti, the film's atom first); contacts within 1.17 times their covalent radii and 0.7 Å of both atoms' shortest: N–Ti 7.4 per nm² at 1.99–2.03 Å, Ta–O 11.1 per nm² at 2.14–2.19 Å", "structure": {"cell_A": [[2.957, 0.0, 0.0], [0.0, 9.175, 0.0], [0.0, 0.0, 43.2]], "symbols": "O Ti O O Ti O O Ti O O Ti O O Ti O O Ti O O Ti O O Ti O O Ti O O Ti O O Ti O O Ti O O Ti O O Ti O O Ti O O Ti O Ta Ta Ta N N N Ta Ta Ta N N N Ta Ta Ta N N N Ta Ta Ta N N N Ta Ta Ta N N N", "substrate_atoms": 48, "positions_from_the_learned_potential_A": [[2.96, 1.71, 6.53], [1.48, 2.21, 7.5], [0.0, 3.41, 8.29], [1.48, 1.0, 8.87], [2.95, 9.14, 9.75], [1.48, 3.74, 10.64], [0.0, 1.45, 11.15], [1.48, 2.29, 12.06], [0.0, 3.19, 12.96], [1.48, 0.9, 13.46], [0.0, 0.0, 14.35], [1.48, 3.69, 15.25], [0.0, 1.4, 15.75], [1.48, 2.29, 16.65], [0.0, 3.19, 17.54], [1.48, 0.9, 18.04], [0.0, 0.0, 18.94], [1.48, 3.67, 19.87], [0.0, 1.35, 20.43], [1.49, 2.33, 21.23], [0.0, 3.19, 22.16], [1.51, 0.91, 22.84], [0.09, 9.09, 23.5], [1.46, 3.76, 24.37], [2.96, 6.3, 6.53], [1.48, 6.8, 7.5], [0.0, 8.0, 8.29], [1.48, 5.59, 8.87], [2.95, 4.55, 9.75], [1.48, 8.33, 10.64], [0.0, 6.04, 11.15], [1.48, 6.88, 12.06], [0.0, 7.78, 12.96], [1.48, 5.49, 13.46], [0.0, 4.59, 14.35], [1.48, 8.28, 15.25], [0.0, 5.98, 15.75], [1.48, 6.88, 16.65], [0.0, 7.78, 17.54], [1.48, 5.49, 18.04], [0.0, 4.59, 18.94], [1.48, 8.28, 19.84], [2.95, 5.97, 20.34], [1.48, 6.89, 21.19], [2.95, 7.79, 22.1], [1.46, 5.58, 22.64], [2.94, 4.66, 23.5], [1.45, 7.91, 24.46], [2.93, 7.69, 36.67], [1.45, 1.66, 36.23], [1.45, 4.59, 36.26], [2.93, 3.13, 36.49], [2.93, 0.16, 35.56], [2.93, 6.07, 35.55], [2.93, 3.1, 34.07], [1.45, 6.18, 33.94], [1.45, 0.03, 33.95], [2.93, 7.69, 33.39], [2.93, 4.87, 32.99], [2.93, 1.33, 32.99], [2.93, 7.69, 31.4], [1.45, 1.57, 31.4], [1.45, 4.63, 31.4], [2.93, 3.1, 30.86], [2.93, 0.29, 30.4], [2.93, 5.91, 30.4], [2.93, 3.15, 28.73], [1.45, 6.24, 28.81], [1.45, 9.15, 28.85], [2.93, 7.7, 28.13], [2.93, 5.03, 27.88], [2.93, 1.23, 27.97], [2.93, 7.66, 26.02], [1.46, 1.55, 26.44], [1.45, 4.65, 26.28], [2.94, 3.09, 26.43], [2.93, 0.55, 25.41], [2.93, 5.75, 25.28]], "relaxed_positions_A": [[2.96, 1.71, 6.53], [1.48, 2.21, 7.5], [0.0, 3.41, 8.29], [1.48, 1.0, 8.87], [2.95, 9.14, 9.75], [1.48, 3.74, 10.64], [0.0, 1.45, 11.15], [1.48, 2.29, 12.06], [0.0, 3.19, 12.96], [1.48, 0.9, 13.46], [0.0, 0.0, 14.35], [1.48, 3.69, 15.25], [0.0, 1.4, 15.75], [1.48, 2.29, 16.65], [0.0, 3.19, 17.54], [1.48, 0.9, 18.04], [0.0, 0.0, 18.94], [1.48, 3.67, 19.84], [0.0, 1.34, 20.4], [1.48, 2.32, 21.26], [0.0, 3.2, 22.13], [1.49, 0.91, 22.83], [0.04, 9.08, 23.52], [1.47, 3.76, 24.32], [2.96, 6.3, 6.53], [1.48, 6.8, 7.5], [0.0, 8.0, 8.29], [1.48, 5.59, 8.87], [2.95, 4.55, 9.75], [1.48, 8.33, 10.64], [0.0, 6.04, 11.15], [1.48, 6.88, 12.06], [0.0, 7.78, 12.96], [1.48, 5.49, 13.46], [0.0, 4.59, 14.35], [1.48, 8.28, 15.25], [0.0, 5.98, 15.75], [1.48, 6.88, 16.65], [0.0, 7.78, 17.54], [1.48, 5.49, 18.04], [0.0, 4.59, 18.94], [1.48, 8.27, 19.8], [2.96, 5.98, 20.31], [1.49, 6.88, 21.19], [2.96, 7.8, 22.07], [1.47, 5.6, 22.61], [2.95, 4.69, 23.52], [1.47, 7.9, 24.45], [2.95, 7.67, 36.66], [1.47, 1.64, 36.22], [1.47, 4.57, 36.25], [2.95, 3.11, 36.48], [2.95, 0.14, 35.55], [2.95, 6.05, 35.54], [2.95, 3.08, 34.06], [1.47, 6.16, 33.93], [1.47, 0.01, 33.94], [2.95, 7.67, 33.38], [2.95, 4.85, 32.99], [2.95, 1.31, 32.98], [2.95, 7.67, 31.39], [1.47, 1.55, 31.39], [1.47, 4.61, 31.39], [2.95, 3.08, 30.85], [2.95, 0.27, 30.4], [2.95, 5.89, 30.4], [2.95, 3.11, 28.75], [1.47, 6.21, 28.82], [1.47, 9.14, 28.85], [2.95, 7.68, 28.16], [2.95, 5.0, 27.87], [2.95, 1.21, 27.95], [2.94, 7.66, 26.04], [1.47, 1.57, 26.4], [1.47, 4.64, 26.27], [2.95, 3.08, 26.32], [2.95, 0.54, 25.41], [2.95, 5.73, 25.27]], "largest_force_eV_per_A": 0.04}, "notes_on_the_results": {"warnings": ["The Fermi level has reached r²SCAN's own conduction band, whose carriers hold it back, so the barriers are less sure. The edges are read just behind the relaxed atoms.", "Alone, the slab of TaN has rearranged, moving an atom of Ta by 1.5 Å. Its bare levels are that slab's, and the work is measured against it.", "The joined cell is the search's own, and wasn't started again from the lower bare film, so it may not be the lowest. A lower one would have a higher work, and could have another line-up and dipole.", "The comparison with measurements had each search's own bare slabs and joined cell, so it doesn't test a work that is found this way."], "why_null": "Values of work_of_separation_J_per_m2 that aren't known to be sound are left out."}, "run_times": ["structure search with the learned potential PET-MAD and D3 (78 atoms): 122 s on 16 vCPUs (AMD EPYC).", "r²SCAN+rVV10 potentials and edges of a bulk crystal in our DFT code (6 atoms): 4 s on 16 vCPUs (AMD EPYC).", "HSE06 band edges of a bulk crystal in our DFT code (6 atoms): 6 s on 16 vCPUs (AMD EPYC).", "r²SCAN+rVV10 relaxation of a slab in our DFT code, 3 runs (30 to 78 atoms): 45 to 243 s each on 16 vCPUs (Intel Xeon).", "r²SCAN+rVV10 single point of a slab in our DFT code, 3 runs (30 to 78 atoms): 27 to 215 s each on 16 vCPUs (AMD EPYC, Intel Xeon).", "r²SCAN+rVV10 relaxation of the film that starts from the table's slab in our DFT code (30 atoms): 91 s on 16 vCPUs (Intel Xeon).", "r²SCAN+rVV10 single point of the film that starts from the table's slab in our DFT code (30 atoms): 143 s on 16 vCPUs (Intel Xeon).", "HSE06 band edges of TiO₂, at listed points and over the zone, in our DFT code (6 atoms): 10 s on 16 vCPUs (AMD EPYC)."]}